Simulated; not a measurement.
{"formula": "TaPdP2", "space_group": "Pnma", "property": "plasma frequency and Fermi velocity", "method": {"name": "r²SCAN", "program": "The DFT code and BoltzTraP2 26.3.1", "known_error": "In our tests on 28 metals, its plasma frequencies missed the measured ones by 13% in the median and were mostly too high, most of all in the magnets Fe and FeSn, at 1.7 and 2.6 times the measured."}, "notes": ["BoltzTraP2 interpolated the bands from 2640 irreducible k-points. The sums over the Fermi surface are at 300 K, without spin–orbit coupling. The plasma frequency is Drude's, unscreened. All electrons are taken to have one mean free path λ, which isn't calculated. Correlations that make electrons heavier are left out."], "values": {"plasma_frequency_eV": 2.9, "rms_fermi_velocity_1e5_m_per_s": 4.23, "resistivity_times_mean_free_path_1e-16_ohm_m2": 28.2, "lowest_plasma_frequency_eV": 2.42, "highest_plasma_frequency_eV": 3.24, "resistivity_times_mean_free_path_along_best_axis_1e-16_ohm_m2": 23.2, "resistivity_times_mean_free_path_along_worst_axis_1e-16_ohm_m2": 38.0}, "structure": {"cell": {"a": 5.674, "b": 3.371, "c": 12.512}, "sites": [["Ta", "4c", 0.0255, 0.25, 0.169], ["Pd", "4c", 0.0391, 0.25, 0.4093], ["P", "4c", 0.1477, 0.25, 0.7009], ["P", "4c", 0.1629, 0.25, 0.9649]], "relaxed_in": "r²SCAN", "starting_structure": "a guess, made by putting other elements into another crystal's structure, and relaxing or resizing it with learned potentials"}, "ground_state": {"method": "r²SCAN", "program": "dft", "energy_above_hull_meV_per_atom": 51, "magnetic_order": "none"}, "notes_on_the_results": {"notes": ["The plasma frequency is 3.24 eV along a, 2.98 along b and 2.42 along c, with a root mean square of 2.90. On their own k-mesh, these sums have 0.27 states per eV and atom at the Fermi level.", "The resistivity times λ is 23.2 × 10⁻¹⁶ Ω m² along a, 27.0 along b and 38.0 along c, with a harmonic mean of 28.2."]}, "run_times": {"this_property": ["r²SCAN single point with band energies, 11 runs (16 atoms, 216 k-points): from 12 s (bands at 70 k-points) to 39 s (bands at 880 k-points) on 16 vCPUs (AMD EPYC), summing to 4.8 min.", "BoltzTraP2, band interpolation and Boltzmann transport, 5 runs (16 atoms, 6 bands): from 3 s (70 irreducible k-points) to 33 s (2,640 irreducible k-points) on 4 vCPUs (Intel Xeon), summing to 50 s.", "Together these used 80 vCPU-minutes."]}}